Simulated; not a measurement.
{"material": "I-42d CuInS₂(101) on P2₁/c PrCuS₂(001)", "family": "junctions of semiconductors and insulators", "design": {"substrate": "PrCuS2", "film": "CuInS2", "fit": 1}, "method": "One abrupt interface between two stoichiometric slabs in vacuum, at 0 K, with the film strained to the substrate. Indices are on the axes of each space group's standard setting. Each crystal was relaxed beforehand in r²SCAN+rVV10 in VASP. The learned potential PET-MAD ranked its faces and endings, and with D3 chose the arrangement, and but for magnetic metals and some other magnets set the film's thinning and inner displacements and each slab's far face, which DFT holds as they are. r²SCAN+rVV10 in our DFT code (PAW, 480 eV, dipole correction) relaxed up to 6 Å on each side of the interface, and the same atoms of each slab alone, for up to three pairs of endings. The values are those of the pair with the highest work of separation less the cost of its two cuts, which is the potential's less what the bare slabs gain in DFT. Band edges are those of the unstrained bulk crystals in HSE06, plus any spin–orbit shift from r²SCAN in VASP, lined up by the atoms' potentials in each slab's middle, and followed to the interface along any field there.", "check_against_measurements": {"summary": "The valence offsets were compared with published measurements on 103 pairs, whatever face was measured, and the conduction offsets on 40, many of them derived from measured gaps. They were 0.91 and 0.93 eV off (root mean square). Half of the valence offsets were within 0.38 eV, but 19 missed by over 1 eV, and the worst by 3.9 eV. Sorted afterwards, those with a face that is said to be made neutral by a partly filled plane, or with a warning of a field, did no better than predicting no change, and those with a gap of over 6 eV were about 1.2 eV off. The work and the dipole are unchecked. About a fifth of the library was added after this comparison: most of its magnets, ordered alloys and semimetals, every crystal of over 24 atoms, and those with Pr, Nd or a noble gas.", "properties": {"valence offset": {"bar": "missed, with a mean error in a change of 0.92 eV, against a bar of 0.35 and 1.76 for predicting no change", "least_change_taken_as_resolved": "0.95 eV"}, "conduction offset": {"bar": "missed, with a mean error in a change of 0.70 eV, against a bar of 0.35 and 1.42 for predicting no change", "least_change_taken_as_resolved": "0.95 eV"}}}, "known_limit": "Our DFT code often warns that a k-mesh, which is shifted off Γ, lacks the crystal's symmetry. For 107 bulk crystals with that warning, the HSE06 gaps were within 0.1 eV of VASP's. Its effect on the slabs is untested.", "warnings": ["The 4f electrons of Pr are held in the core, as for a trivalent atom, by pslibrary's PAW files with an added f projector that was set by agreement with VASP.", "In real PrCuS₂, 4f levels can lie inside this gap, which may then be narrower, and neither code has them.", "Nothing tests how far the two crystals would react in time, or whether this interface could be grown. Other faces, endings or oxygen contents can give very different values."], "caution": "Some of these results are doubtful; see the notes after them.", "substrate": {"formula": "PrCuS2", "space_group": "P2_1/c", "lattice_lengths_A": [6.531, 7.22, 6.86], "face": "(001)", "cells_in_the_ending": 1, "outer_planes_before_relaxing": "S, Cu at 0.4 Å, PrS at 1.4 Å, PrS at 2.0 Å (the cut goes through a plane of S₂, and leaves it partly filled, with S)", "on_the_relaxed_bare_face": "each element's outermost atom lies at a depth of 0.0 Å for S, 1.3 Å for Pr and 1.4 Å for Cu", "hse06_gap_eV": 2.06, "r2scan_rvv10_gap_without_spin_orbit_coupling_eV": 1.37, "spin_orbit_coupling_included": true, "bare_ionisation_energy_eV": 5.7, "bare_electron_affinity_eV": 3.64}, "film": {"formula": "CuInS2", "space_group": "I-42d", "lattice_lengths_A": [5.497, 5.497, 11.102], "face": "(101)", "cells_in_the_ending": 1, "outer_planes_before_relaxing": "S, In at 0.8 Å, S at 1.4 Å, In at 2.0 Å", "on_the_relaxed_bare_face": "each element's outermost atom lies at a depth of 0.0 Å for S, 1.2 Å for In and 3.3 Å for Cu", "note": "The lattice lengths are the unstrained crystal's, and the bare levels the strained film's.", "hse06_gap_eV": 1.19, "r2scan_rvv10_gap_without_spin_orbit_coupling_eV": 0.36, "spin_orbit_coupling_included": true, "bare_ionisation_energy_eV": 5.92, "bare_electron_affinity_eV": 4.73}, "fit": "3 cells of CuInS₂(101) on 2 of PrCuS₂(001), with [11-1] along [100], in 94.3 Å² and 232 atoms; the film is strained by −3.5% and −4.3% in the plane and +4.4% along its normal", "values": {"valence_offset_eV": -0.22, "conduction_offset_eV": -1.09, "work_of_separation_J_per_m2": 0.89, "shortest_distance_across_A": 2.32, "interface_dipole_eV": 0.01, "alignment": "staggered (type II), with the lower conduction edge in CuInS₂ and the higher valence edge in PrCuS₂"}, "standard_errors": {}, "definitions": {"valence_offset_eV": "The film's valence edge less the substrate's.", "conduction_offset_eV": "The film's conduction edge less the substrate's.", "work_of_separation_J_per_m2": "The energy to part the interface into two relaxed slabs, with the film still strained.", "shortest_distance_across_A": "The shortest distance between an atom of the substrate and one of the film.", "interface_dipole_eV": "How far joining raises the film's levels against the substrate's, from where a common vacuum level puts them."}, "search": ["the learned potential PET-MAD, with D3's dispersion, relaxed 64 placings of 2 pairs of endings, and has a work of separation of 1.02 J/m² for this one", "PrCuS₂ ends, before relaxing and in one cell of its face, in S, Cu at 0.4 Å, PrS at 1.4 Å, PrS at 2.0 Å (the cut goes through a plane of S₂, and leaves it partly filled, with S)", "CuInS₂ ends, before relaxing and in one cell of its face, in S, In at 0.8 Å, S at 1.4 Å, In at 2.0 Å", "the potential has no spin, and was given La in place of Pr"], "other_endings": ["in the same DFT with CuInS₂ ending in Cu, S at 0.6 Å, Cu at 1.2 Å, S at 1.7 Å, which ranks 0.18 J/m² behind: valence offset −0.13 eV, conduction offset −0.99 eV, dipole +0.08 eV and work of separation 0.71 J/m², with a bare ionisation energy of 5.91 eV for CuInS₂ and Cu–S nearest across (its joined cell's furthest atom, of Cu, moved 1.17 Å)"], "bonding": "shortest distance across 2.32 Å (S–Cu, the film's atom first); contacts within 1.17 times their covalent radii and 0.7 Å of both atoms' shortest: S–Cu 1.1 per nm² at 2.32 Å, In–S 2.1 per nm² at 2.47–2.48 Å, S–Pr 3.2 per nm² at 2.82–2.98 Å", "structure": {"cell_A": [[6.531, 0.0, 0.0], [0.0, 14.441, 0.0], [0.0, 0.0, 64.0]], "symbols": "S Cu Pr S S Pr Cu S S Cu Pr S S Pr Cu S S Cu Pr S S Pr Cu S S Cu Pr S S Pr Cu S S Cu Pr S S Pr Cu S S Cu Pr S S Pr Cu S S Cu Pr S S Pr Cu S S Cu Pr S S Pr Cu S S Cu Pr S S Pr Cu S S Cu Pr S S Pr Cu S S Cu Pr S S Pr Cu S S Cu Pr S S Pr Cu S S Cu Pr S S Pr Cu S S Cu Pr S S Pr Cu S Cu S Cu S In S In S Cu S Cu S In S In S Cu S Cu S In S In S Cu S Cu S In S In S Cu S Cu S In S In S Cu S Cu S In S In S Cu S Cu S In S In S Cu S Cu S In S In S Cu S Cu S In S In S Cu S Cu S In S In S Cu S Cu S In S In S Cu S Cu S In S In S Cu S Cu S In S In S Cu S Cu S In S In S Cu S Cu S In S In S", "substrate_atoms": 112, "positions_from_the_learned_potential_A": [[2.63, 5.13, 7.14], [0.99, 4.7, 8.68], [1.93, 0.25, 8.47], [5.86, 6.45, 8.74], [0.26, 2.62, 8.91], [4.34, 4.12, 9.11], [5.65, 1.13, 10.23], [3.43, 1.68, 10.39], [2.26, 5.59, 10.57], [0.0, 6.05, 10.95], [1.39, 3.19, 11.87], [5.31, 4.44, 12.1], [6.41, 0.83, 12.45], [3.81, 6.86, 12.61], [5.18, 2.47, 13.57], [2.95, 1.98, 13.95], [1.79, 5.24, 13.97], [6.09, 4.75, 14.35], [0.94, 0.38, 15.3], [4.85, 6.39, 15.49], [5.95, 2.78, 15.83], [3.33, 3.99, 16.01], [4.71, 1.14, 16.96], [2.48, 1.63, 17.35], [1.32, 5.59, 17.36], [5.62, 6.08, 17.75], [0.46, 3.23, 18.7], [4.38, 4.44, 18.89], [5.47, 0.83, 19.22], [2.86, 6.84, 19.41], [4.23, 2.47, 20.36], [2.0, 1.98, 20.75], [0.84, 5.24, 20.76], [5.14, 4.75, 21.15], [6.52, 0.38, 22.1], [3.9, 6.39, 22.28], [5.0, 2.78, 22.62], [2.38, 3.99, 22.81], [3.76, 1.14, 23.76], [1.53, 1.63, 24.14], [0.37, 5.59, 24.16], [4.67, 6.08, 24.54], [6.06, 3.28, 25.57], [3.43, 4.45, 25.62], [4.56, 0.82, 25.95], [1.91, 6.83, 26.28], [3.27, 2.48, 27.05], [1.07, 2.0, 27.58], [6.48, 5.28, 27.72], [4.23, 4.84, 27.8], [5.52, 0.44, 28.84], [3.02, 6.22, 29.12], [4.1, 2.86, 29.14], [1.41, 3.86, 29.81], [2.93, 1.1, 30.26], [0.79, 1.08, 30.9], [2.63, 12.35, 7.14], [0.99, 11.92, 8.68], [1.93, 7.47, 8.47], [5.86, 13.67, 8.74], [0.26, 9.84, 8.91], [4.34, 11.34, 9.11], [5.65, 8.35, 10.23], [3.43, 8.9, 10.39], [2.26, 12.81, 10.57], [0.0, 13.27, 10.95], [1.39, 10.42, 11.87], [5.31, 11.66, 12.1], [6.41, 8.05, 12.45], [3.81, 14.08, 12.61], [5.18, 9.69, 13.57], [2.95, 9.2, 13.95], [1.79, 12.46, 13.97], [6.09, 11.97, 14.35], [0.94, 7.6, 15.3], [4.85, 13.61, 15.49], [5.95, 10.0, 15.83], [3.33, 11.21, 16.01], [4.71, 8.36, 16.96], [2.48, 8.85, 17.35], [1.32, 12.81, 17.36], [5.62, 13.3, 17.75], [0.46, 10.45, 18.7], [4.38, 11.66, 18.89], [5.47, 8.05, 19.22], [2.86, 14.06, 19.41], [4.23, 9.69, 20.36], [2.0, 9.2, 20.75], [0.84, 12.46, 20.76], [5.14, 11.97, 21.15], [6.52, 7.6, 22.1], [3.9, 13.61, 22.28], [5.0, 10.0, 22.62], [2.38, 11.21, 22.81], [3.76, 8.36, 23.76], [1.53, 8.85, 24.14], [0.37, 12.81, 24.16], [4.67, 13.3, 24.54], [6.07, 10.45, 25.59], [3.46, 11.66, 25.69], [4.55, 8.04, 25.96], [1.94, 14.05, 26.23], [3.33, 9.64, 27.15], [1.06, 9.19, 27.69], [6.52, 12.46, 27.72], [4.3, 11.93, 27.94], [5.62, 7.5, 29.41], [3.08, 13.56, 29.02], [4.19, 10.02, 29.31], [1.57, 11.26, 29.81], [2.53, 8.38, 29.35], [1.14, 8.83, 31.08], [5.83, 7.06, 56.17], [2.99, 9.99, 56.86], [3.56, 5.82, 55.51], [2.03, 4.1, 55.26], [3.98, 9.34, 54.71], [3.06, 7.19, 53.84], [0.75, 7.8, 53.22], [3.97, 10.57, 52.51], [4.03, 6.37, 51.95], [2.83, 4.55, 51.32], [5.04, 9.76, 50.68], [4.07, 7.77, 50.17], [1.8, 8.3, 49.42], [0.8, 6.16, 48.75], [5.07, 6.86, 48.09], [3.95, 4.82, 47.33], [1.83, 5.45, 46.84], [5.04, 8.41, 46.18], [2.9, 8.81, 45.54], [1.93, 6.82, 45.02], [6.19, 7.35, 44.28], [3.01, 10.02, 43.61], [2.93, 5.91, 42.95], [1.81, 3.87, 42.19], [4.04, 9.31, 41.7], [2.9, 7.46, 41.03], [0.76, 7.86, 40.4], [4.14, 10.69, 39.88], [4.04, 6.4, 39.13], [3.05, 4.26, 38.46], [5.14, 9.78, 37.8], [3.95, 7.76, 37.05], [1.8, 8.34, 36.49], [0.62, 6.5, 35.93], [5.05, 6.98, 35.11], [1.68, 9.76, 34.73], [1.81, 5.56, 33.87], [4.93, 8.19, 33.18], [2.45, 8.07, 33.02], [6.16, 5.49, 31.26], [1.47, 2.25, 56.17], [5.17, 5.17, 56.86], [5.73, 1.01, 55.51], [4.2, 13.72, 55.26], [6.15, 4.53, 54.71], [5.24, 2.38, 53.84], [2.93, 2.99, 53.22], [6.14, 5.76, 52.51], [6.21, 1.56, 51.95], [5.01, 14.17, 51.32], [0.69, 4.94, 50.68], [6.25, 2.96, 50.17], [3.98, 3.48, 49.42], [2.98, 1.34, 48.75], [0.72, 2.05, 48.09], [6.13, 0.01, 47.33], [4.0, 0.63, 46.84], [0.69, 3.6, 46.18], [5.08, 3.99, 45.54], [4.11, 2.01, 45.02], [1.83, 2.53, 44.28], [5.19, 5.21, 43.61], [5.11, 1.1, 42.95], [3.98, 13.5, 42.19], [6.22, 4.5, 41.7], [5.07, 2.65, 41.03], [2.93, 3.05, 40.4], [6.32, 5.87, 39.88], [6.22, 1.59, 39.13], [5.22, 13.89, 38.46], [0.79, 4.97, 37.8], [6.14, 2.94, 37.1], [4.04, 3.55, 36.52], [2.88, 1.7, 35.95], [0.73, 2.12, 35.32], [4.12, 4.92, 34.77], [3.94, 0.46, 34.09], [1.06, 3.27, 33.43], [5.27, 3.87, 32.85], [4.13, 1.81, 32.1], [3.65, 11.87, 56.17], [0.81, 0.36, 56.86], [1.38, 10.64, 55.51], [6.38, 8.91, 55.26], [1.8, 14.15, 54.71], [0.88, 12.01, 53.84], [5.1, 12.61, 53.22], [1.79, 0.95, 52.51], [1.85, 11.18, 51.95], [0.65, 9.36, 51.32], [2.87, 0.13, 50.68], [1.9, 12.58, 50.17], [6.15, 13.11, 49.42], [5.16, 10.97, 48.75], [2.9, 11.68, 48.09], [1.77, 9.63, 47.33], [6.18, 10.26, 46.84], [2.86, 13.23, 46.18], [0.72, 13.62, 45.54], [6.29, 11.63, 45.02], [4.01, 12.16, 44.28], [0.84, 0.39, 43.61], [0.75, 10.73, 42.95], [6.16, 8.69, 42.19], [1.86, 14.12, 41.7], [0.72, 12.28, 41.03], [5.11, 12.67, 40.4], [1.97, 1.06, 39.88], [1.87, 11.21, 39.13], [0.87, 9.07, 38.46], [2.96, 0.15, 37.8], [1.8, 12.55, 37.08], [6.18, 13.02, 36.56], [4.95, 11.29, 35.84], [2.79, 11.68, 35.19], [6.24, 0.13, 34.91], [6.0, 10.32, 33.74], [2.87, 12.87, 33.27], [0.68, 13.89, 32.75], [6.0, 11.95, 31.83]], "relaxed_positions_A": [[2.63, 5.13, 7.14], [0.99, 4.7, 8.68], [1.93, 0.25, 8.47], [5.86, 6.45, 8.74], [0.26, 2.62, 8.91], [4.34, 4.12, 9.11], [5.65, 1.13, 10.23], [3.43, 1.68, 10.39], [2.26, 5.59, 10.57], [0.0, 6.05, 10.95], [1.39, 3.19, 11.87], [5.31, 4.44, 12.1], [6.41, 0.83, 12.45], [3.81, 6.86, 12.61], [5.18, 2.47, 13.57], [2.95, 1.98, 13.95], [1.79, 5.24, 13.97], [6.09, 4.75, 14.35], [0.94, 0.38, 15.3], [4.85, 6.39, 15.49], [5.95, 2.78, 15.83], [3.33, 3.99, 16.01], [4.71, 1.14, 16.96], [2.48, 1.63, 17.35], [1.32, 5.59, 17.36], [5.62, 6.08, 17.75], [0.46, 3.23, 18.7], [4.38, 4.44, 18.89], [5.47, 0.83, 19.22], [2.86, 6.84, 19.41], [4.23, 2.47, 20.36], [2.0, 1.98, 20.75], [0.84, 5.24, 20.76], [5.14, 4.75, 21.15], [6.52, 0.38, 22.1], [3.9, 6.39, 22.28], [5.0, 2.78, 22.62], [2.38, 3.99, 22.81], [3.76, 1.14, 23.76], [1.53, 1.63, 24.14], [0.37, 5.59, 24.16], [4.67, 6.08, 24.54], [6.06, 3.26, 25.5], [3.42, 4.44, 25.59], [4.55, 0.82, 25.95], [1.92, 6.83, 26.25], [3.3, 2.48, 27.05], [1.06, 1.99, 27.52], [6.48, 5.26, 27.65], [4.24, 4.8, 27.78], [5.5, 0.45, 28.76], [3.03, 6.19, 29.09], [4.11, 2.87, 29.15], [1.39, 3.86, 29.68], [2.93, 1.1, 30.21], [0.77, 1.1, 30.84], [2.63, 12.35, 7.14], [0.99, 11.92, 8.68], [1.93, 7.47, 8.47], [5.86, 13.67, 8.74], [0.26, 9.84, 8.91], [4.34, 11.34, 9.11], [5.65, 8.35, 10.23], [3.43, 8.9, 10.39], [2.26, 12.81, 10.57], [0.0, 13.27, 10.95], [1.39, 10.42, 11.87], [5.31, 11.66, 12.1], [6.41, 8.05, 12.45], [3.81, 14.08, 12.61], [5.18, 9.69, 13.57], [2.95, 9.2, 13.95], [1.79, 12.46, 13.97], [6.09, 11.97, 14.35], [0.94, 7.6, 15.3], [4.85, 13.61, 15.49], [5.95, 10.0, 15.83], [3.33, 11.21, 16.01], [4.71, 8.36, 16.96], [2.48, 8.85, 17.35], [1.32, 12.81, 17.36], [5.62, 13.3, 17.75], [0.46, 10.45, 18.7], [4.38, 11.66, 18.89], [5.47, 8.05, 19.22], [2.86, 14.06, 19.41], [4.23, 9.69, 20.36], [2.0, 9.2, 20.75], [0.84, 12.46, 20.76], [5.14, 11.97, 21.15], [6.52, 7.6, 22.1], [3.9, 13.61, 22.28], [5.0, 10.0, 22.62], [2.38, 11.21, 22.81], [3.76, 8.36, 23.76], [1.53, 8.85, 24.14], [0.37, 12.81, 24.16], [4.67, 13.3, 24.54], [6.06, 10.44, 25.53], [3.45, 11.64, 25.66], [4.56, 8.02, 25.98], [1.94, 14.04, 26.22], [3.35, 9.62, 27.17], [1.04, 9.18, 27.64], [6.49, 12.45, 27.67], [4.28, 11.9, 27.95], [5.63, 7.5, 29.27], [3.05, 13.55, 29.0], [4.17, 10.02, 29.33], [1.52, 11.21, 29.7], [2.55, 8.34, 29.34], [1.08, 8.8, 31.03], [5.8, 7.08, 56.17], [2.96, 10.0, 56.86], [3.53, 5.84, 55.51], [2.0, 4.11, 55.26], [3.95, 9.36, 54.71], [3.03, 7.21, 53.84], [0.72, 7.81, 53.22], [3.94, 10.59, 52.51], [4.0, 6.38, 51.95], [2.8, 4.56, 51.32], [5.02, 9.77, 50.68], [4.05, 7.78, 50.17], [1.77, 8.31, 49.42], [0.77, 6.17, 48.75], [5.04, 6.88, 48.09], [3.92, 4.83, 47.33], [1.8, 5.46, 46.84], [5.01, 8.43, 46.18], [2.87, 8.82, 45.54], [1.9, 6.84, 45.02], [6.16, 7.36, 44.28], [2.98, 10.04, 43.6], [2.9, 5.93, 42.95], [1.78, 3.89, 42.19], [4.01, 9.33, 41.69], [2.87, 7.48, 41.03], [0.73, 7.87, 40.4], [4.12, 10.7, 39.88], [4.02, 6.41, 39.13], [3.02, 4.28, 38.46], [5.11, 9.79, 37.8], [3.93, 7.76, 37.03], [1.79, 8.37, 36.5], [0.62, 6.52, 35.93], [5.07, 6.96, 35.12], [1.66, 9.77, 34.72], [1.79, 5.58, 33.83], [4.91, 8.21, 33.2], [2.43, 8.1, 32.98], [6.21, 5.52, 31.19], [1.44, 2.26, 56.17], [5.14, 5.19, 56.86], [5.71, 1.02, 55.51], [4.18, 13.74, 55.26], [6.13, 4.54, 54.71], [5.21, 2.39, 53.84], [2.9, 3.0, 53.22], [6.12, 5.78, 52.51], [6.18, 1.57, 51.95], [4.98, 14.19, 51.32], [0.66, 4.96, 50.68], [6.22, 2.97, 50.17], [3.95, 3.5, 49.42], [2.95, 1.36, 48.75], [0.69, 2.06, 48.09], [6.1, 0.02, 47.33], [3.98, 0.65, 46.84], [0.66, 3.61, 46.18], [5.05, 4.01, 45.54], [4.08, 2.02, 45.02], [1.81, 2.55, 44.28], [5.16, 5.22, 43.6], [5.08, 1.11, 42.95], [3.96, 13.51, 42.19], [6.19, 4.51, 41.69], [5.05, 2.67, 41.03], [2.91, 3.06, 40.4], [6.29, 5.89, 39.88], [6.19, 1.6, 39.13], [5.2, 13.9, 38.46], [0.76, 4.98, 37.8], [6.12, 2.95, 37.09], [4.02, 3.58, 36.49], [2.87, 1.72, 35.95], [0.73, 2.11, 35.33], [4.12, 4.93, 34.73], [3.95, 0.48, 34.09], [1.02, 3.3, 33.45], [5.26, 3.9, 32.75], [4.09, 1.83, 32.09], [3.62, 11.89, 56.17], [0.79, 0.37, 56.86], [1.35, 10.65, 55.51], [6.35, 8.92, 55.26], [1.77, 14.17, 54.71], [0.86, 12.02, 53.84], [5.07, 12.63, 53.22], [1.76, 0.96, 52.51], [1.83, 11.2, 51.95], [0.62, 9.37, 51.32], [2.84, 0.14, 50.68], [1.87, 12.6, 50.17], [6.13, 13.12, 49.42], [5.13, 10.98, 48.75], [2.87, 11.69, 48.09], [1.74, 9.65, 47.33], [6.15, 10.27, 46.84], [2.83, 13.24, 46.18], [0.69, 13.64, 45.54], [6.26, 11.65, 45.02], [3.98, 12.18, 44.28], [0.81, 0.41, 43.6], [0.72, 10.74, 42.95], [6.13, 8.7, 42.19], [1.83, 14.14, 41.69], [0.69, 12.29, 41.03], [5.08, 12.69, 40.4], [1.94, 1.07, 39.88], [1.84, 11.23, 39.13], [0.84, 9.09, 38.46], [2.94, 0.17, 37.8], [1.78, 12.56, 37.06], [6.17, 13.05, 36.56], [4.95, 11.3, 35.83], [2.8, 11.67, 35.18], [6.25, 0.14, 34.88], [5.98, 10.36, 33.69], [2.88, 12.89, 33.27], [0.71, 13.92, 32.71], [6.06, 11.97, 31.77]], "largest_force_eV_per_A": 0.024}, "notes_on_the_results": {"warnings": ["PrCuS₂'s bare levels, and so the dipole, are those of its partly filled plane, and may be far from a real surface's. So may the line-up, where the crystals hardly bond.", "The joined cell has next to no gap in r²SCAN, so the offsets depend on how the states there are filled.", "The joined cell has rearranged, moving an atom of Cu in PrCuS₂ by 1.2 Å and an atom of S in CuInS₂ by 2.6 Å, and another search could end elsewhere.", "The crystals have begun to react or mix, and the values include that. These atoms have lost at least half of their shortest bonds to their own crystal, and are bonded to the other: 1 S of CuInS₂ (from In to Pr)."]}, "run_times": ["structure search with the learned potential PET-MAD and D3 (232 atoms): 414 s on 16 vCPUs (Intel Xeon).", "r²SCAN+rVV10 potentials and edges of a bulk crystal in our DFT code, 2 runs (8 to 16 atoms): 5 to 13 s each on 16 vCPUs (AMD EPYC).", "HSE06 band edges of a bulk crystal in our DFT code (16 atoms): 38 s on 16 vCPUs (Intel Xeon).", "HSE06 band edges of a bulk crystal in our DFT code (8 atoms): 9 s on 16 vCPUs (AMD EPYC).", "r²SCAN+rVV10 relaxation of a slab in our DFT code, 2 runs (232 atoms): 980 to 1,648 s each on 60 vCPUs (AMD EPYC).", "r²SCAN+rVV10 single point of a slab in our DFT code, 2 runs (232 atoms): 350 to 649 s each on 60 vCPUs (Intel Xeon).", "r²SCAN+rVV10 relaxation of a slab in our DFT code, 3 runs (112 to 120 atoms): 214 to 433 s each on 16 vCPUs (AMD EPYC, Intel Xeon).", "r²SCAN+rVV10 single point of a slab in our DFT code, 3 runs (112 to 120 atoms): 134 to 185 s each on 16 vCPUs (Intel Xeon)."]}